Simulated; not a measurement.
{"film": "amorphous In–Ga–Zn oxide (In:Ga:Zn = 2:3:1)", "defect": "one H in an oxygen vacancy", "series": "Single H atoms in oxygen vacancies in amorphous In–Ga–Zn oxide (In:Ga:Zn = 2:3:1), from site to site", "method": "Plane-wave PAW DFT in our DFT code, at the one k-point (¼, ¼, ¼) and at the film's own fixed lattice. r²SCAN found the structures, with the middle of a smooth cutoff at 330 eV in the searches and then at 540 eV. HSE06, DD-PBE0 and HISS are single points at those structures, at 510 eV. DD-PBE0 has 1/ε∞ = 0.282 of exact exchange, by the film's calculated ε∞, and HISS is a double range-separated hybrid. An even number of electrons was relaxed without spin, and then tested for a lower magnetic state in r²SCAN, but in the hybrids only at saddles with a narrow gap. \"HSE06, relaxed\" is no single point, but has each structure converged again in HSE06. At each charge DFT relaxed starting structures about the site, and for a full shell that stayed there a learned potential proposed more. The lowest form at the site was taken, which needn't be the lowest in the cell. Where hops were searched, it then settled, step by step, into any lower minimum that it reaches with its electrons kept, either over less than 0.2 eV or, if that minimum is no hop away, by a way no higher than its lowest hop. Values are for the settled form unless they say otherwise. Only forms with the H on metal were searched, and a hydroxyl beside trapped electrons may lie lower. Further electrons count as the defect's if a metal within 4.2 Å of the H has a good share of them, so their trap may be a new bond beside it. Some starts at −1 moved metals or an O by 1 to 3 Å to make room for one, and how fast such a form arises is unknown. The learned potential followed up only the first round of those starts, and only where that gave a new or lower form. A hop moves an O or H by over 1.5 Å to another site, or changes what an H is bonded to. It keeps any trapped electrons at every minimum and saddle on its way, and in r²SCAN has a barrier back of at least 0.15 eV. Its barrier is r²SCAN's highest saddle over the start, with no zero-point energy or correction for images. Where it has several, those within 0.1 eV of that one were tested too, and some lower ones, as where its prefactor is large. Its rate adds the waiting time over any of them that lengthens the wait by a quarter or more in some method. An untested one may still be the slowest. A rate is along that one way, and counts no time in any minimum but the start. A hop's end may fall further. A single hop may be undone, so these aren't the activation energies of diffusion. Climbing-image nudged elastic bands (NEBs) ran towards the likeliest neighbouring minima. A saddle was sought at each hump, and any that converged was relaxed down both sides, until saddles, or NEBs with no hump, joined the two ends, or a few rounds had run. The lowest hops found are given, with each sort of end in turn. Rates are from harmonic transition-state theory with quantum modes and no thermal expansion, times Skodje and Truhlar's tunnelling factor for a parabolic barrier. A prefactor is one saddle's rate divided by exp(−barrier/kT), so it includes the zero-point energy, which the barrier leaves out. Every method's rate has r²SCAN's prefactor, in which any other mode within 15 cm⁻¹ of zero counts as 15. The modes are the whole cell's, at the lower cutoff. Structures and charges are r²SCAN's. In, Ga and Zn count as bonded to O within 2.65, 2.35 and 2.5 Å, and to H within 2.45, 2.2 and 2.25. A bond to O is broken or made if it passes that by 0.15 Å on both sides. Coordinates are in Å from the O, the vacant site, the H or the middle of two H.", "film's_making": "The film is modelled by 8 cubic, periodic and stoichiometric cells of 174 atoms, with no surface and no hydrogen of their own. A learned potential cooled each from a melt, at 10 K/ps from 1,900 to 700 K, at no pressure. r²SCAN relaxed the cells to zero pressure, though a cube keeps a shear stress of about 1 GPa, and aged them: it put a vacancy (neutral, and +2) or a proton at each O, or a hydride beside each metal atom, relaxed, undid that and relaxed again, and kept any form that was over 0.04 eV lower with no O–O or metal–metal bond. A wider search can still find lower ones. A sputtered or ALD film isn't made so, and its structure may differ.", "known_errors": "At 34 sites r²SCAN's search was repeated with twice the effort and another seed. Of their 50 lowest barriers, 37 stayed within 0.05 eV. The rest moved by a median of 24%, and three several-fold, mostly as the defect began in another form. At the full cutoff and with opposite finite differences, 12 hops' r²SCAN prefactors moved by 0.08 of a decade (root mean square; 20%), but the harmonic approximation itself wasn't tested. Converged again in cells eight times as large, in r²SCAN at the lower cutoff, 61 barriers moved by 0.10 eV (root mean square; 12% of their mean), and most where the defect rearranges the film widely. Nine more had saddles whose filled level lay over r²SCAN's conduction edge or within 0.3 eV of it, and at least four of those ionised. Even with their electrons kept at the defect, the nine fell by 25% on average (17% in HSE06 at those structures), and two by over 75%. At the same structures, 31 r²SCAN barriers differed in VASP by 0.05 eV (root mean square; 6%). Against the RPA at the same structures, 36 barriers of defects with H were on average 12% lower in r²SCAN, and 7 to 8% in HSE06 and DD-PBE0, while HISS's scattered by 12%. For 24 of bare vacancies, the root mean square difference was 5% in HSE06 and DD-PBE0, 10% in r²SCAN and 14% in HISS.", "lab_check": "We found no measured barrier or rate that is known to be this defect's, so these values are unchecked. Models of films' anneals and transistors' drift that were built on like calculations have missed their tests against measurements.", "cell": {"atoms": "In24 Ga36 Zn12 O102", "side_Å": 13.03, "film's_density_g/cm³": 5.81}, "site": "cell 1, site 162 (InGa2), an O that was chosen at random, apart from its cell's others", "charges": [{"charge": "+1", "start": {"vacant_O_site_in_the_perfect_film": {"its_metals_(and_how_many_O_each_has)": "Ga at 1.83 Å (4 O), Ga at 1.87 Å (4 O), In at 2.16 Å (6 O)", "Bader_charge_e": -1.34, "electron's_potential_energy_over_the_mean_at_O_eV": -0.16}, "hydrogen_is": "H on metal", "hydrogen": [{"nearest_O_Å": 2.683, "its_metals": "Ga at 1.61 Å (3 O), In at 2.09 Å (5 O)", "Bader_charge_e": -0.46}]}, "search": "61 relaxations at neighbouring places, 42 NEBs and 52 saddles", "hops": [{"hop": "from H on metal to a hydroxyl", "saddles_on_the_way": 2, "H_moves_Å": [2.25], "film's_change": {"furthest_move": "Ga by 0.90 Å", "move_over_0.5_Å": "1 Ga and 1 In", "bonds_broken": "1 In–O and 1 Ga–O", "bonds_made": "1 Ga–O"}, "saddle": {"its_unstable_mode_moves_most": "H", "hydrogen": [{"nearest_O_Å": 1.458, "its_metals": "Ga at 1.74 Å (3 O), In at 2.32 Å (5 O)", "Bader_charge_e": -0.04}], "atoms_within_3.5_Å_of_the_moving_H_xyz": "H 0.00 0.00 0.00; O 0.90 -0.46 1.05; Ga -0.52 1.50 -0.71; In -0.03 -1.56 -1.72; Ga 2.54 -0.23 0.16; O 1.92 -0.80 -1.49; O 1.05 2.48 -0.69; In -0.35 -2.19 1.72; O -1.78 2.10 0.56; O -0.01 -2.96 -0.17; O -2.17 -1.20 1.63; Zn 1.01 0.40 2.88; O 0.87 2.28 2.33; Ga 1.99 2.70 0.92", "imaginary_wavenumber_cm⁻¹": 1122}, "end": {"hydrogen_is": "a hydroxyl", "hydrogen": [{"nearest_O_Å": 0.973, "next_O_Å": 2.77, "between_those_O_Å": 2.76, "nearest_O's_metals": "Ga at 1.96 Å (4 O), Zn at 2.07 Å (5 O), In at 2.44 Å (6 O)", "Bader_charge_e": 0.52}], "trapped_electrons": {"of_the_highest_filled_level": "Ga with 3 O has 15% (and gains 0.77 e), In with 4 O has 10% (and gains 0.47 e), Zn with 6 O has 7% (and gains 0.01 e)", "closest_of_those_metals": "Ga–In at 2.75 Å, against 3.45 in the perfect film"}}, "end_over_the_start_eV": {"r²SCAN": 0.06, "HSE06": -0.08, "DD-PBE0": -0.07, "HISS": 0.02, "HSE06, relaxed": -0.08}, "barrier_eV": {"r²SCAN": 1.06, "HSE06": 1.09, "DD-PBE0": 1.13, "HISS": 1.26, "HSE06, relaxed": 1.09}, "barrier's_range_across_methods": {"eV": 0.2, "percent_of_their_mean": 18}, "zero-point_change_eV": -0.06, "rates": {"100 °C": {"prefactor_THz": 84.0, "log10_of_the_rate_per_second": {"r²SCAN": -0.4, "HSE06": -0.8, "DD-PBE0": -1.3, "HISS": -3.1, "HSE06, relaxed": -0.8}, "range_in_decades": 2.7, "H's_rate_over_D's": 3.1}, "250 °C": {"prefactor_THz": 36.0, "log10_of_the_rate_per_second": {"r²SCAN": 3.3, "HSE06": 3.1, "DD-PBE0": 2.7, "HISS": 1.4, "HSE06, relaxed": 3.1}, "range_in_decades": 1.9, "H's_rate_over_D's": 2.1}, "400 °C": {"prefactor_THz": 26.0, "log10_of_the_rate_per_second": {"r²SCAN": 5.5, "HSE06": 5.3, "DD-PBE0": 5.0, "HISS": 4.0, "HSE06, relaxed": 5.2}, "range_in_decades": 1.5, "H's_rate_over_D's": 1.8}}}, {"hop": "H moves among the metals", "saddles_on_the_way": 3, "H_moves_Å": [3.64], "film's_change": {"furthest_move": "O by 1.17 Å", "move_over_0.5_Å": "4 O and 1 Ga", "bonds_broken": "2 In–O, 2 Ga–O and 1 Zn–O", "bonds_made": "2 In–O and 1 Ga–O"}, "saddle": {"its_unstable_mode_moves_most": "H", "hydrogen": [{"nearest_O_Å": 2.099, "its_metals": "Ga at 1.56 Å (4 O), In at 2.11 Å (5 O)", "Bader_charge_e": -0.4}], "atoms_within_3.5_Å_of_the_moving_H_xyz": "H 0.00 0.00 0.00; Ga 1.04 1.04 -0.55; O -0.88 -1.85 0.44; In -0.83 -0.35 1.91; O 2.25 -0.72 -0.18; O -0.47 2.17 -0.87; Ga -2.06 1.18 -1.05; O -2.45 0.60 0.65; In 1.02 -2.64 0.40; Zn 2.39 -0.07 1.73; O 2.10 1.91 0.82; O 1.18 -1.55 2.26; O 0.74 1.00 2.82; O -2.26 -0.11 -2.39; O 2.23 1.77 -1.80", "imaginary_wavenumber_cm⁻¹": 150}, "end": {"hydrogen_is": "H on metal", "hydrogen": [{"nearest_O_Å": 2.399, "its_metals": "Ga at 1.77 Å (4 O), In at 1.81 Å (5 O)", "Bader_charge_e": -0.44}]}, "end_over_the_start_eV": {"r²SCAN": 1.14, "HSE06": 1.0, "DD-PBE0": 0.96, "HISS": 0.84, "HSE06, relaxed": 0.99}, "barrier_eV": {"r²SCAN": 1.32, "HSE06": 1.2, "DD-PBE0": 1.18, "HISS": 1.11, "HSE06, relaxed": 1.21}, "barrier's_range_across_methods": {"eV": 0.21, "percent_of_their_mean": 18}, "zero-point_change_eV": 0.05, "rates": {"100 °C": {"prefactor_THz": 0.62, "log10_of_the_rate_per_second": {"r²SCAN": -6.1, "HSE06": -4.4, "DD-PBE0": -4.2, "HISS": -3.2, "HSE06, relaxed": -4.5}, "range_in_decades": 2.9, "H's_rate_over_D's": 1.1}, "250 °C": {"prefactor_THz": 0.92, "log10_of_the_rate_per_second": {"r²SCAN": -0.8, "HSE06": 0.4, "DD-PBE0": 0.6, "HISS": 1.3, "HSE06, relaxed": 0.3}, "range_in_decades": 2.1, "H's_rate_over_D's": 1.1}, "400 °C": {"prefactor_THz": 1.1, "log10_of_the_rate_per_second": {"r²SCAN": 2.1, "HSE06": 3.0, "DD-PBE0": 3.2, "HISS": 3.7, "HSE06, relaxed": 3.0}, "range_in_decades": 1.6, "H's_rate_over_D's": 1.1}}}, {"hop": "from H on metal to a hydroxyl", "saddles_on_the_way": 2, "H_moves_Å": [2.1], "film's_change": {"furthest_move": "Ga by 0.89 Å", "move_over_0.5_Å": "2 Ga, 1 In and 1 O", "bonds_broken": "1 In–O, 2 Ga–O and 1 Zn–O", "bonds_made": "3 Ga–O"}, "saddle": {"its_unstable_mode_moves_most": "H", "hydrogen": [{"nearest_O_Å": 1.435, "next_O_Å": 2.55, "between_those_O_Å": 2.82, "nearest_O's_metals": "Ga at 1.93 Å (5 O), Ga at 2.03 Å (5 O), In at 2.41 Å (6 O)", "its_metals": "Ga at 1.81 Å (3 O), In at 2.36 Å (4 O)", "Bader_charge_e": 0.0}], "atoms_within_3.5_Å_of_the_moving_H_xyz": "H 0.00 0.00 0.00; O -1.43 0.02 -0.16; Ga 1.19 1.33 0.32; In 1.71 -1.53 -0.54; Ga -1.29 -0.63 -1.97; O -0.08 -2.03 -1.54; O 0.02 1.94 1.66; Ga -1.77 1.30 1.39; O 0.98 2.35 -1.40; O -0.31 0.63 -2.91; O -0.30 -1.36 2.83; Ga 1.48 1.08 -2.86", "imaginary_wavenumber_cm⁻¹": 1222}, "end": {"hydrogen_is": "a hydroxyl", "hydrogen": [{"nearest_O_Å": 0.972, "next_O_Å": 2.51, "between_those_O_Å": 2.81, "nearest_O's_metals": "Ga at 1.92 Å (5 O), In at 2.23 Å (6 O)", "Bader_charge_e": 0.57}], "trapped_electrons": {"of_the_highest_filled_level": "Ga with 3 O has 22% (and gains 0.73 e), In with 4 O has 15% (and gains 0.50 e)", "closest_of_those_metals": "Ga–In at 2.72 Å, against 3.45 in the perfect film"}}, "end_over_the_start_eV": {"r²SCAN": 0.29, "HSE06": 0.15, "DD-PBE0": 0.16, "HISS": 0.28, "HSE06, relaxed": 0.14}, "barrier_eV": {"r²SCAN": 1.38, "HSE06": 1.38, "DD-PBE0": 1.42, "HISS": 1.6, "HSE06, relaxed": 1.37}, "barrier's_range_across_methods": {"eV": 0.22, "percent_of_their_mean": 16}, "zero-point_change_eV": -0.06, "rates": {"100 °C": {"prefactor_THz": 320.0, "log10_of_the_rate_per_second": {"r²SCAN": -4.2, "HSE06": -4.1, "DD-PBE0": -4.7, "HISS": -7.1, "HSE06, relaxed": -4.1}, "range_in_decades": 3.0, "H's_rate_over_D's": 3.7}, "250 °C": {"prefactor_THz": 110.0, "log10_of_the_rate_per_second": {"r²SCAN": 0.7, "HSE06": 0.8, "DD-PBE0": 0.4, "HISS": -1.3, "HSE06, relaxed": 0.8}, "range_in_decades": 2.2, "H's_rate_over_D's": 2.2}, "400 °C": {"prefactor_THz": 77.0, "log10_of_the_rate_per_second": {"r²SCAN": 3.5, "HSE06": 3.6, "DD-PBE0": 3.3, "HISS": 1.9, "HSE06, relaxed": 3.6}, "range_in_decades": 1.7, "H's_rate_over_D's": 1.8}}}]}], "note_on_the_runs": "A run of rough relaxations has up to four, with the time of all and the steps of the longest.", "run_times": ["rough r²SCAN relaxations of a search, in our DFT code, 9 runs (174 atoms): 258 to 453 s each on 8 vCPUs (AMD EPYC).", "rough r²SCAN bands, with their saddles and descents, in our DFT code, 36 runs (174 atoms): 108 to 1,592 s each on 8 vCPUs (AMD EPYC, Intel Xeon).", "rough r²SCAN relaxations of a search, in our DFT code, 9 runs (174 atoms): 539 to 2,576 s each on 4 vCPUs (AMD EPYC, Intel Xeon).", "rough r²SCAN bands, with their saddles and descents, in our DFT code, 6 runs (174 atoms): 697 to 2,091 s each on 4 vCPUs (AMD EPYC, Intel Xeon).", "r²SCAN saddle search and single point, in our DFT code, 3 runs (174 atoms): 332 to 388 s each on 8 vCPUs (AMD EPYC, Intel Xeon).", "single points in HSE06, DD-PBE0, HISS, with the search for lower states, in our DFT code, 6 runs (174 atoms): 41 to 65 s each on one H100.", "HSE06 saddle search and single point, in our DFT code, 3 runs (174 atoms): 33 to 39 s each on one H100.", "r²SCAN relaxation and single point, in our DFT code, 3 runs (174 atoms): 174 to 392 s each on 8 vCPUs (AMD EPYC, Intel Xeon).", "HSE06 relaxation and single point, in our DFT code, 3 runs (174 atoms): 25 to 41 s each on one H100.", "the whole cell's rough r²SCAN force constants, by finite differences, in our DFT code, 4 runs (174 atoms): 192 to 205 s each on one H100."]}